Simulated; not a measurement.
{"series": "Pairs of C on a site of B with a defect on a site of N in zinc-blende BN, at the charge +1", "what_changes": "the partner", "about": "These values are gathered from the members' own records, and the series may have further members that aren't given here. A pair of members is compared in the methods that have both. The methods disagree on it if two put it in opposite orders, each by more than any stated margin, and it's otherwise too close to tell if one is within that margin. Signs are counted likewise. A percentage is null where the mean size is within the margin. Agreement between methods doesn't show that they're right.", "quantities": [{"quantity": "the relaxation volume with the Fermi level tied to the conduction band's edge, in Å³", "methods_and_checks": ["Plane-wave PAW DFT, from supercells' stresses, with each method on its own lattice. Against measurements, and as a share of their mean size, HSE06 missed the volumes of 12 dopants in Si, Ge, GaAs and diamond by 20% on average, the pressure shifts of 16 levels in Si, Ge, GaAs and InP by 19%, and the traceless dipoles of 6 defects in Si and diamond by 26%, with every clear sign right. Most of those levels' shifts are largely the band's own. No other host was checked, and so no oxide or nitride."], "members": [{"member": "C on a site of N", "HSE06": 1.2, "DD-r²SCAN": 1.3, "r²SCAN": 1.1}, {"member": "O on a site of N", "HSE06": 1.7, "DD-r²SCAN": 1.8, "r²SCAN": 1.8}, {"member": "S on a site of N", "HSE06": 9.8, "DD-r²SCAN": 10.0, "r²SCAN": 10.2}, {"member": "a vacancy of N", "HSE06": -1.1, "DD-r²SCAN": -1.0, "r²SCAN": -1.0}], "agreement": {"margin": 0.7, "all methods": {"on_each_member's_sign": {"agree": 4, "disagree": 0}, "on_each_pair's_order": {"agree": 5, "disagree": 0, "too_close_to_tell": 1}}, "DD-r²SCAN against HSE06": {"on_each_member's_sign": {"agree": 4, "disagree": 0}, "on_each_pair's_order": {"agree": 5, "disagree": 0, "too_close_to_tell": 1}, "mean_difference": 0.125, "mean_absolute_difference_as_percent_of_the_mean_size": 3.6, "mean_absolute_difference_in_changes_between_members_as_percent_of_their_mean_size": 0.9}, "r²SCAN against HSE06": {"on_each_member's_sign": {"agree": 4, "disagree": 0}, "on_each_pair's_order": {"agree": 5, "disagree": 0, "too_close_to_tell": 1}, "mean_difference": 0.125, "mean_absolute_difference_as_percent_of_the_mean_size": 5.1, "mean_absolute_difference_in_changes_between_members_as_percent_of_their_mean_size": 4.5}}}]}